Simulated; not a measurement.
{"formula": "Ag2B2SeS3", "space_group": "C2", "property": "surface energy and band edges", "of": {"face": "(1 1 -1)", "terminations": ["S, with B at 0.29 Å beneath it as cut", "S, with Ag at 0.14 Å beneath it as cut"]}, "method": {"name": "r²SCAN on a slab", "program": "dft"}, "notes": ["The cut breaks 5.9 B–S (1.93 to 1.94 Å), 2.9 Ag–S (2.53 Å) and 2.9 Ag–Se (2.67 Å) bonds per nm², for the two new faces together.", "The slab's two sides differ, so its energy and stress are their means, and any pair of numbers is in the order of the terminations.", "The slab is bare and stoichiometric. A learned potential (PET-OMat) chose its cut.", "The remaining notes are on the crystal's structure and ground state.", "r²SCAN puts Cu's and Ag's filled d levels too high, so such a compound's gap is typically 0.6 to 1.1 eV too narrow, and can close."], "caution": "Some of these results are doubtful; see the notes after them.", "values": {"mean_surface_energy_J_per_m2": null, "ionisation_energy_eV": null, "electron_affinity_eV": null}, "structure": {"cell": {"a": 10.075, "b": 5.472, "c": 5.699, "beta": 121.21}, "sites": [["Ag", "4c", 0.1391, 0, 0.8991], ["B", "4c", 0.1289, 0.463, 0.3893], ["Se", "2a", 0, 0.6348, 0], ["S", "2b", 0, 0.296, 0.5], ["S", "4c", 0.2593, 0.2235, 0.3529]], "relaxed_in": "r²SCAN", "starting_structure": "a guess, made by putting other elements into a known structure and scaling its cell", "slab": {"atoms": 40, "thickness_A": 19.7, "surface_cell": {"a": 5.73, "b": 5.97, "gamma": 95.1}}}, "ground_state": {"method": "r²SCAN", "program": "dft", "energy_above_hull_meV_per_atom": 83, "magnetic_order": "none"}, "notes_on_the_results": {"notes": ["As cut, the slab has an electric field inside, from a polar cut or from charge that passes between its sides, and it wasn't relaxed. Another termination of this face needn't have one. Such a field tilts a slab's levels, and makes its energy depend on its thickness. So its figures are unreliable, and none is given as a value."], "on_the_method": {"known_error": "None applies, since it gives no value."}}, "run_times": {"this_property": ["The learned potential PET-OMat, first guess at the structure, which DFT may not use (8 atoms): 10 s on 4 vCPUs (AMD EPYC).", "The learned potential PET-OMat, screening and relaxations of candidate slabs, 4 runs (at most 128 atoms): from 1.7 min (1 face) to 8.3 min (14 faces) on 16 vCPUs, summing to 14 min.", "r²SCAN single point, 10 runs (cell with vacuum): from 8 s (48 atoms, 6 k-points) to 25 s (80 atoms, 8 k-points) on 16 vCPUs, summing to 2.7 min.", "r²SCAN single point, 6 runs: from 7 s (8 atoms, 80 k-points) to 42 s (56 atoms, 3 k-points, cell with vacuum) on 4 vCPUs (Intel Xeon), summing to 2.2 min.", "r²SCAN relaxation in a fixed cell, 6 runs (cell with vacuum): from 9 s (24 atoms, 9 k-points, 6 steps) to 62 s (80 atoms, 6 k-points, 7 steps) on 16 vCPUs, summing to 3.2 min.", "r²SCAN single point with band energies, 3 runs (cell with vacuum): from 32 s (40 atoms, 16 k-points, bands at 38 k-points) to 2.1 min (80 atoms, 8 k-points, bands at 18 k-points) on 16 vCPUs, summing to 4.2 min.", "r²SCAN single point with band energies, 2 runs (8 atoms, bands at 1 k-point): 7 s (48 k-points) and 9 s (75 k-points) on 4 vCPUs (Intel Xeon).", "HSE06 single point with band energies (8 atoms, 75 k-points, bands at 6 k-points): 14 s on 16 vCPUs (AMD EPYC).", "HSE06 single point, 3 runs (cell with vacuum): from 19 s (24 atoms, 9 k-points) to 94 s (56 atoms, 3 k-points) on 16 vCPUs, summing to 3.0 min.", "Together these used 7.6 vCPU-hours.", "These runs were for 5 cuts of its faces together."]}}